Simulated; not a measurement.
{"formula": "Sr2NAt", "space_group": "R-3m", "property": "orbital make-up of the electronic states", "method": {"name": "r²SCAN+rVV10, with Löwdin's projections of the states", "program": "our DFT code", "known_error": "In our tests on 61 crystals, our DFT code and VASP agreed within 0.05 eV on a centre and 1 point on a share nine times in ten, but another choice of orbitals often changes a share by 10 to 60% of itself, and typically moves a centre by 0.1 eV, or by 0.3 for an early metal's d and 0.7 for a metal's p."}, "notes": ["Our DFT code projects the states on free atoms' orbitals, made orthogonal by Löwdin's method, and our own script averages over energy, so counts and shares are approximate.", "A shell's centre is the mean energy of the middle 80% of its filled states, over all its element's atoms, and its marks are the means around their 10% and 90% points. Its count includes its share of the bonds, so a formally empty shell has one too.", "What a shell has below the lowest energy that is counted, as in the 2s bands of N, O and F, is left out, so its count can be short.", "Energies are from the valence-band top, and states are counted down to −12 eV. A shell may have gaps between its marks, so its centre is a mean and needn't be a level. Weight in a distant band can pull a mark far out, and the centre too.", "The shares of the highest filled and the lowest empty state are means over any states that are degenerate with them. Those within 0.3 eV can differ, since a flatter band nearby can outweigh that state.", "The empty d shell of Sr is projected on for the shares, and not for the counts.", "The d shell of Sr is wide enough to take in part of the neighbours' states, so its weight in the filled states can be too high.", "These states are calculated without spin–orbit coupling, which would split At 6p.", "The remaining notes are on the crystal's structure and ground state.", "Nearly all the compounds of At from which the hull is built are copies of like elements' compounds, so a missing competing phase is likelier than usual.", "Spin–orbit coupling, left out unless a result names it, is strong in At. In our r²SCAN tests it raised four astatides' formation energies by 0.2 eV per At atom, lowered KAtF₄'s by as much, and narrowed the astatides' gaps by up to 0.9 eV.", "The gap in r²SCAN+rVV10 is typically 20 to 30% too narrow, by our tests.", "With spin–orbit coupling a gap in r²SCAN+rVV10 is usually too narrow, so it needn't be nearer the real one than the gap without."], "caution": "Some of these results are doubtful; see the notes after them.", "structure": {"cell": {"a": 4.03, "c": 23.594}, "sites": [["Sr", "6c", 0, 0, 0.2781], ["N", "3a", 0, 0, 0], ["At", "3b", 0, 0, 0.5]], "relaxed_in": "r²SCAN+rVV10", "starting_structure": "a guess, made by putting other elements into another crystal's structure, with its cell estimated from like compounds, by learned potentials and a fit to DFT's volumes"}, "values": {"filled_shells": {"N 2p": {"electrons_per_atom": 4.8, "centre_eV": -0.35, "lower_mark_eV": -0.8, "upper_mark_eV": 0.0}, "At 6p": {"electrons_per_atom": 5.7, "centre_eV": -2.9, "lower_mark_eV": -4.0, "upper_mark_eV": -1.3}}, "shares_within_0.3_eV_of_the_valence_band_top_percent": {"N 2p": 75, "Sr 4d": 19, "At 6p": 2, "the rest": 5}, "shares_within_0.3_eV_of_the_conduction_band_bottom_percent": {"Sr 4d": 13, "N 2p": 3, "At 6p": 1, "the rest": 83}, "shares_of_the_highest_filled_state_percent": {"N 2p": 82, "Sr 4d": 11, "the rest": 6}, "shares_of_the_lowest_empty_state_percent": {"Sr 4d": 4, "the rest": 96}}, "ground_state": {"method": "r²SCAN+rVV10", "program": "our DFT code", "energy_above_hull_meV_per_atom": 0, "magnetic_order": "none"}, "notes_on_the_results": {"notes": ["The rest of the states lies in shells that aren't named, such as most elements' outer s, or in no orbital, as between the atoms. At the conduction-band bottom it is so large that the named shells are a poor description. Most metals' empty p shells aren't projected on, so their neighbours' counts and shares take in part of that weight."]}, "run_times": {"this_property": ["Our DFT code, r²SCAN+rVV10 single point with density of states, 2 runs (4 atoms, 7×7×7 k-mesh, 16×16×16 k-mesh for the density of states): 14 to 16 s each on 16 vCPUs (Intel Xeon).", "Of these, the runs added for the analysis of the shells (methods run: r²SCAN+rVV10) used 4.3 vCPU-minutes.", "Of these, the runs added for the analysis of the band edges (methods run: r²SCAN+rVV10) used 3.7 vCPU-minutes.", "A calculation may also rest on runs that weren't added for it."]}}